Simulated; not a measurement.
{"material": "Fm-3m CaSe(100) on Pmn2₁ Cu₂CdSiSe₄(010)", "family": "junctions of semiconductors and insulators", "design": {"substrate": "Cu2CdSiSe4", "film": "CaSe", "fit": 1}, "method": "One abrupt interface between two stoichiometric slabs in vacuum, at 0 K, with the film strained to the substrate. Indices are on the axes of each space group's standard setting. Each crystal was relaxed beforehand in r²SCAN+rVV10 in VASP. The learned potential PET-MAD ranked its faces and endings, and with D3 chose the arrangement, and but for magnetic metals and some other magnets set the film's thinning and inner displacements and each slab's far face, which DFT holds as they are. r²SCAN+rVV10 in our DFT code (PAW, 480 eV, dipole correction) relaxed up to 6 Å on each side of the interface, and the same atoms of each slab alone, for up to three pairs of endings. The values are those of the pair with the highest work of separation less the cost of its two cuts, which is the potential's less what the bare slabs gain in DFT. Band edges are those of the unstrained bulk crystals in HSE06, plus any spin–orbit shift from r²SCAN in VASP, lined up by the atoms' potentials in each slab's middle, and followed to the interface along any field there.", "check_against_measurements": {"summary": "The valence offsets were compared with published measurements on 103 pairs, whatever face was measured, and the conduction offsets on 40, many of them derived from measured gaps. They were 0.91 and 0.93 eV off (root mean square). Half of the valence offsets were within 0.38 eV, but 19 missed by over 1 eV, and the worst by 3.9 eV. Sorted afterwards, those with a face that is said to be made neutral by a partly filled plane, or with a warning of a field, did no better than predicting no change, and those with a gap of over 6 eV were about 1.2 eV off. The work and the dipole are unchecked. About a fifth of the library was added after this comparison: most of its magnets, ordered alloys and semimetals, every crystal of over 24 atoms, and those with Pr, Nd or a noble gas.", "properties": {"valence offset": {"bar": "missed, with a mean error in a change of 0.92 eV, against a bar of 0.35 and 1.76 for predicting no change", "least_change_taken_as_resolved": "0.95 eV"}, "conduction offset": {"bar": "missed, with a mean error in a change of 0.70 eV, against a bar of 0.35 and 1.42 for predicting no change", "least_change_taken_as_resolved": "0.95 eV"}}}, "known_limit": "Our DFT code often warns that a k-mesh, which is shifted off Γ, lacks the crystal's symmetry. For 107 bulk crystals with that warning, the HSE06 gaps were within 0.1 eV of VASP's. Its effect on the slabs is untested.", "warnings": ["Nothing tests how far the two crystals would react in time, or whether this interface could be grown. Other faces, endings or oxygen contents can give very different values."], "substrate": {"formula": "Cu2CdSiSe4", "space_group": "Pmn2_1", "lattice_lengths_A": [7.989, 6.775, 6.556], "face": "(010)", "cells_in_the_ending": 1, "outer_planes_before_relaxing": "Cu₂Se₂, SiSe at 1.0 Å, CdSe at 1.3 Å", "on_the_relaxed_bare_face": "each element's outermost atom lies at a depth of 0.0 Å for Se, 0.8 Å for Cu, 1.2 Å for Si and 1.3 Å for Cd", "hse06_gap_eV": 1.57, "r2scan_rvv10_gap_without_spin_orbit_coupling_eV": 0.8, "spin_orbit_coupling_included": true, "bare_ionisation_energy_eV": 5.58, "bare_electron_affinity_eV": 4.01}, "film": {"formula": "CaSe", "space_group": "Fm-3m", "lattice_lengths_A": [5.92, 5.92, 5.92], "face": "(100)", "cells_in_the_ending": 1, "outer_planes_before_relaxing": "CaSe, CaSe at 3.0 Å", "on_the_relaxed_bare_face": "each element's outermost atom lies at a depth of 0.0 Å for Se and 0.1 Å for Ca", "note": "The lattice lengths are the unstrained crystal's, and the bare levels the strained film's.", "hse06_gap_eV": 2.85, "r2scan_rvv10_gap_without_spin_orbit_coupling_eV": 2.46, "spin_orbit_coupling_included": true, "bare_ionisation_energy_eV": 5.0, "bare_electron_affinity_eV": 2.15}, "fit": "6 cells of CaSe(100) on 2 of Cu₂CdSiSe₄(010), with [011] along [100], in 104.8 Å² and 212 atoms; the film is strained by +4.4% and −4.6% in the plane and +0.0% along its normal", "values": {"valence_offset_eV": 0.01, "conduction_offset_eV": 1.28, "work_of_separation_J_per_m2": 0.37, "shortest_distance_across_A": 2.41, "interface_dipole_eV": -0.57, "alignment": "between types I and II, as the two valence edges are nearly level"}, "standard_errors": {}, "definitions": {"valence_offset_eV": "The film's valence edge less the substrate's.", "conduction_offset_eV": "The film's conduction edge less the substrate's.", "work_of_separation_J_per_m2": "The energy to part the interface into two relaxed slabs, with the film still strained.", "shortest_distance_across_A": "The shortest distance between an atom of the substrate and one of the film.", "interface_dipole_eV": "How far joining raises the film's levels against the substrate's, from where a common vacuum level puts them."}, "search": ["the learned potential PET-MAD, with D3's dispersion, relaxed 32 placings, and has a work of separation of 0.42 J/m² for this one", "Cu₂CdSiSe₄ ends, before relaxing and in one cell of its face, in Cu₂Se₂, SiSe at 1.0 Å, CdSe at 1.3 Å", "CaSe ends, before relaxing and in one cell of its face, in CaSe, CaSe at 3.0 Å"], "other_endings": [], "bonding": "shortest distance across 2.41 Å (Se–Cu, the film's atom first); contacts within 1.17 times their covalent radii and 0.7 Å of both atoms' shortest: Se–Cu 1.0 per nm² at 2.41 Å, Ca–Se 3.8 per nm² at 3.02–3.21 Å", "structure": {"cell_A": [[0.0, 7.989, 0.0], [-13.113, 0.0, 0.0], [0.0, 0.0, 60.48]], "symbols": "Se Se Cu Cu Se Si Cd Se Se Cd Si Se Cu Cu Se Se Se Se Cu Cu Se Si Cd Se Se Cd Si Se Cu Cu Se Se Se Se Cu Cu Se Si Cd Se Se Cd Si Se Cu Cu Se Se Se Se Cu Cu Se Si Cd Se Se Cd Si Se Cu Cu Se Se Se Se Cu Cu Se Si Cd Se Se Cd Si Se Cu Cu Se Se Se Se Cu Cu Se Si Cd Se Se Cd Si Se Cu Cu Se Se Se Se Cu Cu Se Si Cd Se Se Cd Si Se Cu Cu Se Se Se Se Cu Cu Se Si Cd Se Se Cd Si Se Cu Cu Se Se Ca Se Ca Se Ca Se Ca Se Ca Se Ca Se Ca Se Ca Se Ca Se Ca Se Ca Se Ca Se Ca Se Ca Se Ca Se Ca Se Ca Se Ca Se Ca Se Ca Se Ca Se Ca Se Ca Se Ca Se Ca Se Ca Se Ca Se Ca Se Ca Se Ca Se Ca Se Ca Se Ca Se Ca Se Ca Se Ca Se Ca Se Ca Se Ca Se Ca Se Ca Se Ca Se", "substrate_atoms": 128, "positions_from_the_learned_potential_A": [[-0.84, 2.19, 7.43], [-0.84, 5.81, 7.44], [-3.0, 2.04, 8.27], [-3.0, 5.95, 8.28], [-4.31, 3.99, 8.26], [-0.06, 4.0, 8.59], [-0.14, 0.01, 8.78], [-4.0, 7.99, 8.87], [-0.65, 4.0, 10.83], [-3.31, 3.99, 10.77], [-3.32, 0.0, 11.06], [-1.04, 0.0, 11.26], [-6.56, 2.01, 12.01], [-6.56, 5.98, 12.01], [-4.17, 1.82, 12.14], [-4.17, 6.17, 12.14], [-0.89, 2.17, 14.26], [-0.89, 5.81, 14.26], [-3.28, 1.99, 14.39], [-3.28, 6.0, 14.39], [-4.32, 3.99, 15.18], [-0.05, 3.99, 15.38], [-0.02, 0.0, 15.55], [-3.93, 0.0, 15.58], [-0.65, 3.99, 17.6], [-3.3, 3.99, 17.62], [-3.33, 0.0, 17.79], [-1.04, 0.0, 17.99], [-6.56, 2.01, 18.78], [-6.56, 5.98, 18.78], [-4.17, 1.82, 18.91], [-4.17, 6.17, 18.91], [-0.89, 2.17, 21.04], [-0.89, 5.81, 21.04], [-3.28, 1.99, 21.17], [-3.28, 6.0, 21.17], [-4.32, 3.99, 21.96], [-0.05, 3.99, 22.16], [-0.02, 0.0, 22.33], [-3.93, 0.0, 22.35], [-0.65, 3.99, 24.37], [-3.3, 3.99, 24.39], [-3.33, 0.0, 24.57], [-1.04, 0.0, 24.77], [-6.56, 2.01, 25.56], [-6.56, 5.98, 25.56], [-4.17, 1.82, 25.69], [-4.17, 6.17, 25.69], [-0.89, 2.17, 27.81], [-0.89, 5.81, 27.81], [-3.27, 1.97, 27.93], [-3.27, 6.04, 27.94], [-4.34, 4.0, 28.63], [-0.05, 4.0, 28.9], [-0.02, 7.99, 29.13], [-3.98, 0.01, 29.09], [-0.67, 3.91, 31.11], [-3.29, 4.07, 31.02], [-3.3, 7.99, 31.27], [-1.05, 7.68, 31.59], [-6.3, 1.93, 31.72], [-6.38, 6.06, 31.72], [-4.04, 1.89, 32.34], [-4.15, 6.19, 32.4], [-7.4, 2.19, 7.43], [-7.39, 5.81, 7.44], [-9.56, 2.04, 8.27], [-9.56, 5.95, 8.28], [-10.87, 3.99, 8.26], [-6.61, 4.0, 8.59], [-6.7, 0.01, 8.78], [-10.55, 7.99, 8.87], [-7.2, 4.0, 10.83], [-9.87, 3.99, 10.77], [-9.88, 0.0, 11.06], [-7.6, 0.0, 11.26], [-13.11, 2.01, 12.01], [-13.11, 5.98, 12.01], [-10.73, 1.82, 12.14], [-10.73, 6.17, 12.14], [-7.45, 2.17, 14.26], [-7.45, 5.81, 14.26], [-9.83, 1.99, 14.39], [-9.83, 6.0, 14.39], [-10.87, 3.99, 15.18], [-6.61, 3.99, 15.38], [-6.58, 0.0, 15.55], [-10.49, 0.0, 15.58], [-7.21, 3.99, 17.6], [-9.86, 3.99, 17.62], [-9.89, 0.0, 17.79], [-7.59, 0.0, 17.99], [-13.11, 2.01, 18.78], [-13.11, 5.98, 18.78], [-10.73, 1.82, 18.91], [-10.73, 6.17, 18.91], [-7.45, 2.17, 21.04], [-7.45, 5.81, 21.04], [-9.83, 1.99, 21.17], [-9.83, 6.0, 21.17], [-10.87, 3.99, 21.96], [-6.61, 3.99, 22.16], [-6.58, 0.0, 22.33], [-10.49, 0.0, 22.35], [-7.21, 3.99, 24.37], [-9.86, 3.99, 24.39], [-9.89, 0.0, 24.57], [-7.59, 0.0, 24.77], [-13.11, 2.01, 25.56], [-13.11, 5.98, 25.56], [-10.73, 1.82, 25.69], [-10.73, 6.17, 25.69], [-7.45, 2.17, 27.81], [-7.45, 5.81, 27.81], [-9.83, 1.97, 27.93], [-9.83, 6.02, 27.94], [-10.88, 4.0, 28.65], [-6.61, 3.99, 28.89], [-6.65, 7.99, 29.23], [-10.46, 0.01, 29.13], [-7.27, 3.99, 31.11], [-9.94, 4.09, 31.09], [-9.98, 0.03, 31.37], [-7.65, 0.02, 31.79], [-13.08, 1.73, 31.65], [-0.15, 5.65, 32.79], [-10.83, 1.91, 32.32], [-10.87, 6.2, 32.38], [-11.44, 2.35, 52.93], [-9.25, 4.35, 53.05], [-9.25, 4.35, 50.08], [-11.44, 2.35, 50.04], [-11.43, 2.35, 47.11], [-9.25, 4.35, 47.11], [-9.25, 4.35, 44.15], [-11.43, 2.35, 44.15], [-11.43, 2.35, 41.19], [-9.25, 4.35, 41.19], [-9.24, 4.34, 38.21], [-11.46, 2.38, 38.23], [-11.38, 2.32, 35.28], [-9.22, 4.32, 35.28], [-7.06, 2.35, 52.93], [-4.88, 4.35, 53.05], [-4.88, 4.35, 50.08], [-7.06, 2.35, 50.04], [-7.06, 2.35, 47.11], [-4.88, 4.35, 47.11], [-4.88, 4.35, 44.15], [-7.06, 2.35, 44.15], [-7.06, 2.35, 41.19], [-4.88, 4.35, 41.19], [-4.88, 4.34, 38.21], [-7.07, 2.35, 38.29], [-7.07, 2.32, 35.38], [-4.92, 4.3, 35.3], [-2.69, 2.35, 52.93], [-0.51, 4.35, 53.05], [-0.51, 4.35, 50.08], [-2.69, 2.35, 50.04], [-2.69, 2.35, 47.11], [-0.51, 4.35, 47.11], [-0.51, 4.35, 44.15], [-2.69, 2.35, 44.15], [-2.69, 2.35, 41.19], [-0.51, 4.35, 41.19], [-0.51, 4.37, 38.19], [-2.67, 2.38, 38.21], [-2.77, 2.3, 35.23], [-0.51, 4.44, 34.88], [-11.44, 6.35, 52.93], [-9.25, 0.36, 53.05], [-9.25, 0.36, 50.08], [-11.44, 6.35, 50.04], [-11.43, 6.35, 47.11], [-9.25, 0.36, 47.11], [-9.25, 0.36, 44.15], [-11.43, 6.35, 44.15], [-11.43, 6.35, 41.19], [-9.25, 0.36, 41.19], [-9.25, 0.35, 38.25], [-11.45, 6.34, 38.26], [-11.35, 6.39, 35.34], [-9.2, 0.34, 35.39], [-7.06, 6.35, 52.93], [-4.88, 0.36, 53.05], [-4.88, 0.36, 50.08], [-7.06, 6.35, 50.04], [-7.06, 6.35, 47.11], [-4.88, 0.36, 47.11], [-4.88, 0.36, 44.15], [-7.06, 6.35, 44.15], [-7.06, 6.35, 41.19], [-4.88, 0.36, 41.19], [-4.88, 0.35, 38.25], [-7.07, 6.33, 38.28], [-7.07, 6.33, 35.36], [-4.94, 0.32, 35.42], [-2.69, 6.35, 52.93], [-0.51, 0.36, 53.05], [-0.51, 0.36, 50.08], [-2.69, 6.35, 50.04], [-2.69, 6.35, 47.11], [-0.51, 0.36, 47.11], [-0.51, 0.36, 44.15], [-2.69, 6.35, 44.15], [-2.69, 6.35, 41.19], [-0.51, 0.36, 41.19], [-0.52, 0.37, 38.19], [-2.68, 6.33, 38.22], [-2.77, 6.37, 35.25], [-0.52, 0.39, 35.28]], "relaxed_positions_A": [[-0.84, 2.19, 7.43], [-0.84, 5.81, 7.44], [-3.0, 2.04, 8.27], [-3.0, 5.95, 8.28], [-4.31, 3.99, 8.26], [-0.06, 4.0, 8.59], [-0.14, 0.01, 8.78], [-4.0, 7.99, 8.87], [-0.65, 4.0, 10.83], [-3.31, 3.99, 10.77], [-3.32, 0.0, 11.06], [-1.04, 0.0, 11.26], [-6.56, 2.01, 12.01], [-6.56, 5.98, 12.01], [-4.17, 1.82, 12.14], [-4.17, 6.17, 12.14], [-0.89, 2.17, 14.26], [-0.89, 5.81, 14.26], [-3.28, 1.99, 14.39], [-3.28, 6.0, 14.39], [-4.32, 3.99, 15.18], [-0.05, 3.99, 15.38], [-0.02, 0.0, 15.55], [-3.93, 0.0, 15.58], [-0.65, 3.99, 17.6], [-3.3, 3.99, 17.62], [-3.33, 0.0, 17.79], [-1.04, 0.0, 17.99], [-6.56, 2.01, 18.78], [-6.56, 5.98, 18.78], [-4.17, 1.82, 18.91], [-4.17, 6.17, 18.91], [-0.89, 2.17, 21.04], [-0.89, 5.81, 21.04], [-3.28, 1.99, 21.17], [-3.28, 6.0, 21.17], [-4.32, 3.99, 21.96], [-0.05, 3.99, 22.16], [-0.02, 0.0, 22.33], [-3.93, 0.0, 22.35], [-0.65, 3.99, 24.37], [-3.3, 3.99, 24.39], [-3.33, 0.0, 24.57], [-1.04, 0.0, 24.77], [-6.56, 2.01, 25.56], [-6.56, 5.98, 25.56], [-4.17, 1.82, 25.69], [-4.17, 6.17, 25.69], [-0.89, 2.17, 27.81], [-0.89, 5.81, 27.81], [-3.27, 1.98, 27.93], [-3.27, 6.03, 27.94], [-4.33, 4.0, 28.64], [-0.05, 4.0, 28.92], [-0.02, 7.99, 29.13], [-3.98, 0.01, 29.07], [-0.67, 3.93, 31.12], [-3.3, 4.09, 31.06], [-3.3, 7.99, 31.27], [-1.04, 7.69, 31.57], [-6.29, 1.93, 31.73], [-6.37, 6.07, 31.74], [-4.04, 1.89, 32.35], [-4.14, 6.2, 32.42], [-7.4, 2.19, 7.43], [-7.39, 5.81, 7.44], [-9.56, 2.04, 8.27], [-9.56, 5.95, 8.28], [-10.87, 3.99, 8.26], [-6.61, 4.0, 8.59], [-6.7, 0.01, 8.78], [-10.55, 7.99, 8.87], [-7.2, 4.0, 10.83], [-9.87, 3.99, 10.77], [-9.88, 0.0, 11.06], [-7.6, 0.0, 11.26], [-13.11, 2.01, 12.01], [-13.11, 5.98, 12.01], [-10.73, 1.82, 12.14], [-10.73, 6.17, 12.14], [-7.45, 2.17, 14.26], [-7.45, 5.81, 14.26], [-9.83, 1.99, 14.39], [-9.83, 6.0, 14.39], [-10.87, 3.99, 15.18], [-6.61, 3.99, 15.38], [-6.58, 0.0, 15.55], [-10.49, 0.0, 15.58], [-7.21, 3.99, 17.6], [-9.86, 3.99, 17.62], [-9.89, 0.0, 17.79], [-7.59, 0.0, 17.99], [-13.11, 2.01, 18.78], [-13.11, 5.98, 18.78], [-10.73, 1.82, 18.91], [-10.73, 6.17, 18.91], [-7.45, 2.17, 21.04], [-7.45, 5.81, 21.04], [-9.83, 1.99, 21.17], [-9.83, 6.0, 21.17], [-10.87, 3.99, 21.96], [-6.61, 3.99, 22.16], [-6.58, 0.0, 22.33], [-10.49, 0.0, 22.35], [-7.21, 3.99, 24.37], [-9.86, 3.99, 24.39], [-9.89, 0.0, 24.57], [-7.59, 0.0, 24.77], [-13.11, 2.01, 25.56], [-13.11, 5.98, 25.56], [-10.73, 1.82, 25.69], [-10.73, 6.17, 25.69], [-7.45, 2.17, 27.81], [-7.45, 5.81, 27.81], [-9.83, 1.99, 27.93], [-9.83, 6.02, 27.94], [-10.87, 4.0, 28.67], [-6.6, 3.99, 28.9], [-6.65, 7.99, 29.23], [-10.46, 0.01, 29.12], [-7.27, 3.99, 31.12], [-9.95, 4.09, 31.15], [-9.99, 0.03, 31.37], [-7.65, 0.03, 31.76], [-13.09, 1.75, 31.69], [-0.16, 5.67, 32.83], [-10.84, 1.91, 32.33], [-10.88, 6.21, 32.39], [-11.44, 2.35, 52.95], [-9.25, 4.35, 53.06], [-9.25, 4.35, 50.1], [-11.44, 2.35, 50.05], [-11.44, 2.35, 47.12], [-9.25, 4.35, 47.12], [-9.25, 4.35, 44.16], [-11.44, 2.35, 44.16], [-11.44, 2.35, 41.2], [-9.25, 4.35, 41.2], [-9.25, 4.34, 38.24], [-11.46, 2.37, 38.23], [-11.37, 2.31, 35.32], [-9.22, 4.31, 35.27], [-7.07, 2.35, 52.95], [-4.88, 4.35, 53.06], [-4.88, 4.35, 50.1], [-7.07, 2.35, 50.05], [-7.07, 2.35, 47.12], [-4.88, 4.35, 47.12], [-4.88, 4.35, 44.16], [-7.07, 2.35, 44.16], [-7.07, 2.35, 41.2], [-4.88, 4.35, 41.2], [-4.88, 4.34, 38.24], [-7.07, 2.35, 38.3], [-7.07, 2.32, 35.43], [-4.92, 4.3, 35.27], [-2.7, 2.35, 52.95], [-0.51, 4.35, 53.06], [-0.51, 4.35, 50.1], [-2.7, 2.35, 50.05], [-2.7, 2.35, 47.12], [-0.51, 4.35, 47.12], [-0.51, 4.35, 44.16], [-2.7, 2.35, 44.16], [-2.7, 2.35, 41.2], [-0.51, 4.35, 41.2], [-0.51, 4.36, 38.25], [-2.67, 2.37, 38.21], [-2.78, 2.3, 35.27], [-0.51, 4.42, 34.87], [-11.44, 6.34, 52.95], [-9.25, 0.35, 53.06], [-9.25, 0.35, 50.1], [-11.44, 6.34, 50.05], [-11.44, 6.34, 47.12], [-9.25, 0.35, 47.12], [-9.25, 0.35, 44.16], [-11.44, 6.34, 44.16], [-11.44, 6.34, 41.2], [-9.25, 0.35, 41.2], [-9.25, 0.35, 38.27], [-11.45, 6.34, 38.26], [-11.35, 6.39, 35.37], [-9.2, 0.34, 35.38], [-7.07, 6.34, 52.95], [-4.88, 0.35, 53.06], [-4.88, 0.35, 50.1], [-7.07, 6.34, 50.05], [-7.07, 6.34, 47.12], [-4.88, 0.35, 47.12], [-4.88, 0.35, 44.16], [-7.07, 6.34, 44.16], [-7.07, 6.34, 41.2], [-4.88, 0.35, 41.2], [-4.88, 0.35, 38.28], [-7.07, 6.33, 38.29], [-7.08, 6.32, 35.41], [-4.95, 0.32, 35.41], [-2.7, 6.34, 52.95], [-0.51, 0.35, 53.06], [-0.51, 0.35, 50.1], [-2.7, 6.34, 50.05], [-2.7, 6.34, 47.12], [-0.51, 0.35, 47.12], [-0.51, 0.35, 44.16], [-2.7, 6.34, 44.16], [-2.7, 6.34, 41.2], [-0.51, 0.35, 41.2], [-0.52, 0.36, 38.22], [-2.68, 6.33, 38.23], [-2.77, 6.37, 35.3], [-0.52, 0.38, 35.26]], "largest_force_eV_per_A": 0.054}, "run_times": ["structure search with the learned potential PET-MAD and D3 (212 atoms): 271 s on 16 vCPUs (AMD EPYC).", "r²SCAN+rVV10 potentials and edges of a bulk crystal in our DFT code, 2 runs (2 to 16 atoms): 9 s each on 16 vCPUs (AMD EPYC).", "HSE06 band edges of a bulk crystal in our DFT code, 2 runs (2 to 16 atoms): 5 to 16 s each on 16 vCPUs (AMD EPYC).", "r²SCAN+rVV10 relaxation of a slab in our DFT code, 3 runs (84 to 212 atoms): 90 to 1,270 s each on 16 vCPUs (AMD EPYC, Intel Xeon).", "r²SCAN+rVV10 single point of a slab in our DFT code, 3 runs (84 to 212 atoms): 77 to 1,282 s each on 16 vCPUs (AMD EPYC)."]}